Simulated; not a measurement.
{"material": "amorphous Si₅₀Y₃₅Al₁₅ oxynitride with 9% N", "family": "silicate, aluminate and oxynitride glasses", "design": {"Al": 15, "Mg": 0, "Sr": 0, "La": 0, "Y": 35, "Sc": 0, "Ta": 0, "Ti": 0, "nitrogen": 9}, "nominal_atomic_percent": {"Si": 18.69, "Y": 13.09, "Al": 5.61, "O": 56.98, "N": 5.63}, "method": "One small cell of this glass, which a learned potential quenched from the melt. r²SCAN in the DFT code relaxed the atoms without spin, in a cell whose volume the potential had set, and HSE06 was run on the result. A gap lies between a cell's highest filled and lowest empty levels at Γ, so tail and defect states count. The formation energy is from the elements' crystals and O₂ and N₂ molecules, with no correction. The quench is many orders of magnitude faster than any real melt's, and the glass has no hydrogen or pores, so a deposited film may be denser or lighter. This composition may crystallise, unmix or lose nitrogen when it is really melted.", "check_against_measurements": "None of these values has been checked against measurements.", "atoms_in_the_cell": {"Al": 4, "N": 4, "O": 45, "Si": 15, "Y": 10}, "shows_crystalline_order": false, "formation_energy_ev_per_atom": -3.054, "r2scan_gap_ev": 3.783, "hse06_gap_ev": 4.713, "relaxation": {"converged": true, "steps": 9, "energy_change_ev": -0.123, "largest_force_left_ev_per_angstrom": 0.045}, "structure_from_the_learned_potential": {"cubic_cell_side_angstrom": 10.123, "positions_angstrom": {"Al": [[5.063, 0.661, 8.066], [7.037, 8.972, 3.803], [5.051, 10.046, 1.15], [0.826, 1.58, 4.605]], "N": [[8.468, 1.85, 5.215], [0.303, 0.922, 7.851], [7.762, 9.106, 5.676], [1.217, 2.104, 10.069]], "O": [[3.707, 1.506, 7.339], [4.013, 9.241, 5.334], [9.682, 4.264, 0.702], [3.243, 4.216, 6.219], [5.305, 5.676, 5.127], [3.398, 6.483, 3.38], [5.413, 5.209, 2.528], [8.783, 3.942, 7.19], [1.746, 4.644, 9.284], [0.285, 1.729, 2.964], [0.714, 2.912, 5.785], [4.737, 4.511, 9.878], [7.271, 4.503, 9.615], [3.05, 6.995, 6.596], [5.4, 0.984, 9.758], [9.346, 5.959, 8.878], [7.335, 2.999, 2.17], [4.572, 1.489, 2.088], [1.675, 7.189, 0.916], [0.576, 7.38, 4.432], [8.974, 0.579, 0.305], [5.507, 8.478, 0.245], [5.954, 6.596, 8.62], [8.123, 6.577, 6.683], [8.831, 9.07, 3.234], [5.67, 4.325, 7.408], [3.537, 7.007, 9.375], [0.556, 9.939, 5.192], [2.131, 3.908, 1.648], [7.585, 8.66, 8.411], [8.197, 6.572, 0.996], [2.53, 1.623, 4.228], [8.987, 4.469, 4.685], [6.719, 9.781, 1.956], [2.107, 9.153, 7.294], [0.618, 5.677, 6.841], [5.988, 7.617, 3.545], [3.266, 9.539, 1.232], [1.002, 9.433, 10.04], [1.203, 9.256, 2.634], [5.472, 3.205, 5.044], [6.282, 1.007, 6.857], [9.884, 8.359, 7.277], [6.471, 0.532, 4.263], [4.615, 8.9, 7.891]], "Si": [[0.25, 0.775, 9.564], [1.085, 3.736, 0.374], [4.917, 7.746, 9.084], [3.471, 8.536, 6.623], [9.19, 5.518, 7.275], [0.613, 9.712, 6.927], [8.209, 8.207, 7.009], [4.829, 4.346, 6.014], [4.998, 6.372, 3.641], [8.601, 5.326, 0.096], [1.829, 8.762, 1.18], [7.37, 0.644, 5.695], [5.885, 5.007, 8.84], [0.2, 8.797, 3.873], [9.203, 3.251, 5.742]], "Y": [[7.042, 4.231, 3.849], [8.421, 1.205, 2.477], [1.993, 2.749, 7.711], [3.339, 5.693, 1.158], [2.345, 1.583, 2.034], [1.927, 5.847, 5.077], [4.445, 1.221, 5.011], [1.493, 6.893, 8.55], [7.809, 8.634, 0.389], [5.695, 2.873, 0.87]]}}, "structure_relaxed_by_dft": {"cubic_cell_side_angstrom": 10.123, "positions_angstrom": {"Al": [[5.064, 0.681, 8.038], [7.061, 8.956, 3.856], [5.036, 10.047, 1.13], [0.804, 1.587, 4.617]], "N": [[8.554, 1.779, 5.261], [0.318, 0.898, 7.861], [7.743, 9.069, 5.707], [1.227, 2.103, 10.054]], "O": [[3.712, 1.513, 7.289], [4.041, 9.252, 5.315], [9.657, 4.239, 0.69], [3.26, 4.218, 6.139], [5.3, 5.72, 5.113], [3.359, 6.542, 3.407], [5.334, 5.273, 2.488], [8.836, 3.916, 7.235], [1.753, 4.666, 9.324], [0.267, 1.738, 2.981], [0.726, 2.931, 5.79], [4.714, 4.485, 9.859], [7.246, 4.507, 9.596], [3.062, 6.994, 6.597], [5.354, 0.99, 9.738], [9.357, 5.954, 8.89], [7.286, 3.025, 2.205], [4.544, 1.494, 2.083], [1.651, 7.175, 0.947], [0.56, 7.372, 4.41], [8.98, 0.601, 0.336], [5.524, 8.492, 0.218], [5.916, 6.589, 8.59], [8.151, 6.543, 6.69], [8.835, 9.081, 3.238], [5.659, 4.315, 7.385], [3.526, 7.047, 9.403], [0.562, 9.93, 5.193], [2.102, 3.905, 1.665], [7.661, 8.62, 8.445], [8.173, 6.52, 1.028], [2.52, 1.593, 4.248], [8.97, 4.444, 4.728], [6.686, 9.805, 1.941], [2.133, 9.17, 7.273], [0.643, 5.665, 6.859], [6.012, 7.606, 3.536], [3.254, 9.533, 1.222], [0.985, 9.416, 10.045], [1.204, 9.275, 2.633], [5.535, 3.251, 4.999], [6.277, 1.009, 6.835], [9.923, 8.326, 7.256], [6.536, 0.533, 4.263], [4.618, 8.908, 7.868]], "Si": [[0.242, 0.775, 9.572], [1.07, 3.728, 0.377], [4.912, 7.763, 9.062], [3.484, 8.55, 6.593], [9.219, 5.495, 7.295], [0.628, 9.693, 6.919], [8.235, 8.171, 7.023], [4.851, 4.363, 5.968], [4.956, 6.41, 3.638], [8.588, 5.314, 0.09], [1.82, 8.753, 1.185], [7.399, 0.626, 5.716], [5.856, 5.002, 8.825], [0.207, 8.801, 3.871], [9.199, 3.226, 5.772]], "Y": [[7.06, 4.376, 3.788], [8.374, 1.221, 2.549], [1.992, 2.751, 7.7], [3.324, 5.687, 1.169], [2.311, 1.537, 2.07], [1.91, 5.838, 5.072], [4.481, 1.249, 4.983], [1.5, 6.891, 8.548], [7.826, 8.632, 0.436], [5.69, 2.843, 0.853]]}}, "run_times": ["a learned potential's quench at 7 K/ps in LAMMPS, 4 melts to a run, 4 runs (396 to 401 atoms): 3,688 to 3,848 s each on 4 vCPUs (AMD EPYC).", "a learned potential's quench of 6 small cells in LAMMPS (78 atoms): 230 s on 4 vCPUs (AMD EPYC).", "r²SCAN relaxation, 6 runs (78 to 83 atoms): 21 to 79 s each on 16 vCPUs (AMD EPYC, Intel Xeon).", "r²SCAN single point, 6 runs (78 to 83 atoms): 7 to 13 s each on 16 vCPUs (AMD EPYC, Intel Xeon).", "HSE06 single point, 6 runs (78 to 83 atoms): 13 to 23 s each on 16 vCPUs (AMD EPYC, Intel Xeon)."]}